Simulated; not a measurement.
{"material": "P4/mbm YB₄(100) on I-42d AgInS₂(101)", "family": "metals on semiconductors and insulators", "design": {"substrate": "AgInS2", "film": "YB4", "fit": 1}, "method": "One abrupt interface between two stoichiometric slabs in vacuum, at 0 K, with the film strained to the substrate. Indices are on the axes of each space group's standard setting. Each crystal was relaxed beforehand in r²SCAN+rVV10 in VASP. The learned potential PET-MAD ranked its faces and endings, and with D3 chose the arrangement, and but for magnetic metals and some other magnets set the film's thinning and inner displacements and each slab's far face, which DFT holds as they are. r²SCAN+rVV10 in our DFT code (PAW, 480 eV, dipole correction) relaxed up to 6 Å on each side of the interface, and the same atoms of each slab alone, for up to three pairs of endings. The values are those of the pair with the highest work of separation less the cost of its two cuts, which is the potential's less what the bare slabs gain in DFT. Band edges are those of the unstrained bulk crystals in HSE06, plus any spin–orbit shift from r²SCAN in VASP, lined up by the atoms' potentials in each slab's middle, and followed to the interface along any field there.", "check_against_measurements": {"summary": "The barriers were compared with published measurements on 249 pairs, whatever face was measured and with a pair's two barriers related by its measured gap, and were 0.45 eV off for electrons and 0.53 for holes (root mean square), with the largest misses on wide gaps. Their differences between two substrates under one metal beat predicting none, though for electrons only narrowly without the gaps of over 5 eV, but those between two metals on one substrate didn't: they were 0.44 eV off against 0.38, though 70% of those measured at 0.2 eV or more had the right sign. The works were compared with those of 62 pairs, mostly from liquid drops on ceramics or glass and then raised by 28% (the median by which the solid metals' calculated surface energies exceed their liquids' measured surface tensions), and were 0.76 J/m² too high on average, most of all on nitrides, SiC and diamond, and their differences were worse than predicting none (1.04 against 0.54 J/m²). The dipole is unchecked. Where two metals' barriers were calculated to differ by 0.65 eV or more, the measured difference was typically a third of that, so a ranking of metals is the calculation's, and may not hold in real contacts. The 25 electron barriers that were calculated at 0.6 eV or less, with 1.5 eV or more for holes, were 0.5 eV too low on average. About a fifth of the library was added after this comparison: most of its magnets, ordered alloys and semimetals, every crystal of over 24 atoms, and those with Pr, Nd or a noble gas. Eleven electron barriers with those metals, seven of them Cr's, were then 0.77 eV off, or 0.43 without Cr on BN, which was 2.2 eV too low. Three more were stopped unfinished.", "properties": {"electron barrier": {"bar": "missed, with an error in a change of substrate of 0.63 eV, against a bar of 0.40 and 1.31 for predicting no change", "least_change_taken_as_resolved": "0.65 eV"}, "hole barrier": {"bar": "missed, with an error in a change of substrate of 0.80 eV, against a bar of 0.40 and 1.71 for predicting no change", "least_change_taken_as_resolved": "0.8 eV"}}, "failed": {"a barrier's change between two metals on one substrate": "an error of 0.44 eV, against a bar of 0.40 and 0.38 for predicting no change", "work of separation": "an error in a change of 1.04 J/m², against a bar of 0.45 and 0.54 for predicting no change"}}, "known_limit": "Against measurements of liquid metals on crystals with a gap, this method's works of separation did worse than predicting no change. They are those of ideal, clean faces, and can be many times the measured ones, above all on diamond, SiC and nitrides. Our DFT code often warns that a k-mesh, which is shifted off Γ, lacks the crystal's symmetry. For 107 bulk crystals with that warning, the HSE06 gaps were within 0.1 eV of VASP's. Its effect on the slabs is untested.", "warnings": ["Nothing tests how far the two crystals would react in time, or whether this interface could be grown. Other faces, endings or oxygen contents can give very different values."], "caution": "Some of these results are doubtful; see the notes after them.", "substrate": {"formula": "AgInS2", "space_group": "I-42d", "lattice_lengths_A": [5.877, 5.877, 11.228], "face": "(101)", "cells_in_the_ending": 1, "outer_planes_before_relaxing": "S, In at 0.6 Å, S at 1.2 Å, In at 1.9 Å", "on_the_relaxed_bare_face": "each element's outermost atom lies at a depth of 0.0 Å for S, 1.2 Å for In and 3.0 Å for Ag", "hse06_gap_eV": 1.45, "r2scan_rvv10_gap_without_spin_orbit_coupling_eV": 0.78, "spin_orbit_coupling_included": true, "bare_ionisation_energy_eV": 6.42, "bare_electron_affinity_eV": 4.97}, "film": {"formula": "YB4", "space_group": "P4/mbm", "lattice_lengths_A": [7.096, 7.096, 4.013], "face": "(100)", "cells_in_the_ending": 1, "outer_planes_before_relaxing": "YB, B at 0.7 Å, B₃ at 1.2 Å, B at 1.6 Å", "on_the_relaxed_bare_face": "each element's outermost atom lies at a depth of 0.0 Å for B and 0.0 Å for Y", "note": "The lattice lengths are the unstrained crystal's, and the bare levels the strained film's.", "bare_work_function_eV": 3.78}, "fit": "4 cells of YB₄(100) on 3 of AgInS₂(101), with [010] along [11-1], in 111.7 Å² and 280 atoms; the film is strained by +0.5% and −2.4% in the plane and +0.4% along its normal", "values": {"electron_barrier_eV": 0.05, "hole_barrier_eV": 1.41, "work_of_separation_J_per_m2": 1.98, "shortest_distance_across_A": 1.84, "interface_dipole_eV": -1.23}, "standard_errors": {"electron_barrier_eV": 0.2, "hole_barrier_eV": 0.2, "interface_dipole_eV": 0.2}, "definitions": {"electron_barrier_eV": "The substrate's conduction edge less the Fermi level.", "hole_barrier_eV": "The Fermi level less the substrate's valence edge.", "work_of_separation_J_per_m2": "The energy to part the interface into two relaxed slabs, with the film still strained.", "shortest_distance_across_A": "The shortest distance between an atom of the substrate and one of the film.", "interface_dipole_eV": "How far joining raises the film's levels against the substrate's, from where a common vacuum level puts them.", "standard_errors": "Rough allowances for tied endings, a field in a slab, charge in r²SCAN's bands or a semimetal's gap on the k-mesh. They aren't statistical, and leave out the method's own error."}, "search": ["the learned potential PET-MAD, with D3's dispersion, relaxed 32 placings of 2 pairs of endings, and has a work of separation of 1.99 J/m² for this one", "AgInS₂ ends, before relaxing and in one cell of its face, in S, In at 0.6 Å, S at 1.2 Å, In at 1.9 Å", "YB₄ ends, before relaxing and in one cell of its face, in YB, B at 0.7 Å, B₃ at 1.2 Å, B at 1.6 Å"], "other_endings": ["in the same DFT with AgInS₂ ending in Ag, S at 0.7 Å, Ag at 1.3 Å, S at 2.0 Å, which ranks 0.17 J/m² behind: electron barrier 0.25 eV, hole barrier 1.21 eV, dipole −1.27 eV and work of separation 1.81 J/m², with a bare ionisation energy of 6.26 eV for AgInS₂ and B–S nearest across (its joined cell's furthest atom, of S, moved 2.64 Å; less sure, for charge in r²SCAN's own bands, a rearranged joined cell and the start of a reaction or of mixing)"], "bonding": "shortest distance across 1.84 Å (B–S, the film's atom first); contacts within 1.17 times their covalent radii and 0.7 Å of both atoms' shortest: B–S 3.6 per nm² at 1.84–1.92 Å, B–In 2.7 per nm² at 2.27–2.41 Å, Y–S 1.8 per nm² at 2.59–2.81 Å, Y–In 1.8 per nm² at 3.08–3.14 Å", "structure": {"cell_A": [[-2.938, 6.336, 0.0], [-14.692, -6.336, 0.0], [0.0, 0.0, 53.76]], "symbols": "Ag S Ag S In S In S Ag S Ag S In S In S Ag S Ag S In S In S Ag S Ag S In S In S Ag S Ag S In S In S Ag S Ag S In S In S Ag S Ag S In S In S Ag S Ag S In S In S Ag S Ag S In S In S Ag S Ag S In S In S Ag S Ag S In S In S Ag S Ag S In S In S Ag S Ag S In S In S Ag S Ag S In S In S Ag S Ag S In S In S Y B B B B B B B B Y Y B B B B B B B B Y Y B B B B B B B B Y Y B B B B B B B B Y Y B B B B B B B B Y Y B B B B B B B B Y Y B B B B B B B B Y Y B B B B B B B B Y Y B B B B B B B B Y Y B B B B B B B B Y Y B B B B B B B B Y Y B B B B B B B B Y Y B B B B B B B B Y Y B B B B B B B B Y Y B B B B B B B B Y Y B B B B B B B B Y", "substrate_atoms": 120, "positions_from_the_learned_potential_A": [[-5.77, -0.43, 7.85], [-9.9, 1.02, 7.23], [-5.59, 2.36, 8.59], [-4.55, 4.72, 8.97], [-8.9, 0.43, 9.37], [-7.46, 2.31, 10.18], [-5.88, -2.05, 10.82], [-4.39, -0.17, 11.39], [-5.88, 1.77, 12.1], [-4.35, 3.7, 12.75], [-2.94, -0.72, 13.4], [-7.35, 1.24, 14.11], [-8.82, 3.13, 14.71], [-4.47, -1.28, 15.36], [-5.88, 0.65, 16.01], [-10.28, 2.54, 16.61], [-5.88, 4.5, 17.31], [-7.29, 0.09, 17.96], [-8.82, 2.01, 18.61], [-7.35, 3.96, 19.32], [-5.88, -0.48, 19.91], [-10.34, 1.45, 20.56], [-5.88, 3.37, 21.21], [-4.41, 5.27, 21.81], [-8.82, 0.89, 22.52], [-7.29, 2.81, 23.17], [-5.88, -1.6, 23.82], [-10.28, 0.35, 24.52], [-5.88, 2.25, 25.12], [-4.47, 4.17, 25.77], [-2.94, -0.24, 26.42], [-7.33, 1.63, 27.01], [-8.98, 3.41, 27.76], [-4.26, -1.11, 28.38], [-5.95, 0.7, 28.92], [-7.68, -2.45, 29.79], [-5.35, 4.48, 29.81], [-7.64, 1.72, 30.62], [-9.64, 2.96, 31.74], [-6.07, 4.19, 32.29], [-2.83, 5.9, 7.85], [-4.02, 1.02, 7.23], [-14.4, -3.98, 8.59], [-13.36, -1.62, 8.97], [-3.02, 0.43, 9.37], [-1.59, 2.31, 10.18], [-2.94, 4.29, 10.82], [-16.14, -0.17, 11.39], [-14.69, -4.56, 12.1], [-13.16, -2.64, 12.75], [-14.69, -0.72, 13.4], [-1.47, 1.24, 14.11], [-2.94, 3.13, 14.71], [-16.22, -1.28, 15.36], [-14.69, -5.69, 16.01], [-4.41, 2.54, 16.61], [-14.69, -1.84, 17.31], [-1.41, 0.09, 17.96], [-2.94, 2.01, 18.61], [-16.16, -2.37, 19.32], [-2.94, 5.86, 19.91], [-4.47, 1.45, 20.56], [-14.69, -2.96, 21.21], [-13.22, -1.07, 21.81], [-2.94, 0.89, 22.52], [-1.41, 2.81, 23.17], [-2.94, 4.74, 23.82], [-4.41, 0.35, 24.52], [-14.69, -4.09, 25.12], [-13.28, -2.16, 25.77], [-14.69, -0.24, 26.42], [-1.42, 1.57, 27.01], [-2.73, 3.69, 27.43], [-15.88, -1.01, 28.39], [-14.6, -5.46, 28.86], [-4.1, 2.48, 29.26], [-14.21, -1.56, 30.29], [-1.25, 0.04, 30.8], [-3.32, 1.33, 31.32], [-16.13, -3.05, 31.74], [-11.65, -0.43, 7.85], [-12.84, -5.32, 7.23], [-11.46, 2.36, 8.59], [-7.49, -1.62, 8.97], [-14.78, 0.43, 9.37], [-10.4, -4.02, 10.18], [-11.75, -2.05, 10.82], [-10.26, -0.17, 11.39], [-11.75, 1.77, 12.1], [-7.29, -2.64, 12.75], [-8.82, -0.72, 13.4], [-13.22, 1.24, 14.11], [-11.75, -3.2, 14.71], [-10.34, -1.28, 15.36], [-11.75, 0.65, 16.01], [-13.22, -3.79, 16.61], [-8.82, -1.84, 17.31], [-13.16, 0.09, 17.96], [-11.75, -4.33, 18.61], [-10.28, -2.37, 19.32], [-11.75, -0.48, 19.91], [-13.28, -4.89, 20.56], [-8.82, -2.96, 21.21], [-7.35, -1.07, 21.81], [-14.69, 0.89, 22.52], [-10.22, -3.53, 23.17], [-11.75, -1.6, 23.82], [-16.16, 0.35, 24.52], [-11.75, 2.25, 25.12], [-7.41, -2.16, 25.77], [-8.82, -0.24, 26.42], [-13.28, 1.77, 27.0], [-11.58, -2.33, 27.79], [-10.13, -0.43, 28.59], [-11.32, 1.76, 28.64], [-13.03, -3.61, 29.47], [-8.84, -0.56, 31.01], [-13.14, 1.37, 32.29], [-12.9, -5.26, 31.42], [-11.44, -1.56, 31.67], [-9.31, -2.59, 46.52], [-9.69, 2.92, 46.53], [-8.33, -0.07, 45.74], [-9.03, 1.43, 45.71], [-10.61, 2.07, 45.35], [-8.44, 3.02, 45.34], [-7.08, -2.67, 44.95], [-7.79, -1.17, 44.65], [-9.42, 2.31, 44.05], [-10.45, -0.23, 44.03], [-8.94, -3.46, 43.05], [-7.93, -0.88, 42.96], [-9.26, 1.97, 42.37], [-8.54, 0.48, 42.0], [-6.95, -0.17, 41.73], [-9.13, -1.12, 41.73], [-7.54, -1.77, 41.46], [-9.77, 3.07, 41.1], [-8.14, -0.4, 40.48], [-10.81, 0.58, 40.43], [-9.34, -2.59, 39.47], [-9.61, 2.77, 39.42], [-8.3, -0.1, 38.8], [-9.0, 1.4, 38.44], [-10.59, 2.04, 38.17], [-8.41, 2.99, 38.17], [-7.07, -2.7, 37.89], [-7.76, -1.2, 37.52], [-9.39, 2.26, 36.92], [-10.38, -0.31, 36.91], [-8.92, -3.45, 35.92], [-7.9, -0.9, 35.83], [-9.22, 1.93, 35.21], [-8.53, 0.42, 34.87], [-6.94, -0.24, 34.48], [-9.13, -1.18, 34.64], [-7.56, -1.82, 34.29], [-9.75, 3.03, 34.05], [-8.24, -0.51, 33.35], [-10.89, 0.5, 33.44], [-5.63, -1.01, 46.52], [-6.02, 4.5, 46.53], [-4.66, 1.52, 45.74], [-5.36, 3.02, 45.71], [-6.94, 3.65, 45.35], [-4.76, 4.6, 45.34], [-3.41, -1.08, 44.95], [-4.12, 0.41, 44.65], [-5.75, 3.89, 44.05], [-6.77, 1.35, 44.03], [-5.26, -1.88, 43.05], [-4.26, 0.7, 42.96], [-5.59, 3.55, 42.37], [-4.87, 2.06, 42.0], [-3.27, 1.42, 41.73], [-5.46, 0.46, 41.73], [-3.86, -0.19, 41.46], [-6.09, 4.65, 41.1], [-4.47, 1.19, 40.48], [-7.14, 2.16, 40.43], [-5.67, -1.01, 39.47], [-5.94, 4.35, 39.42], [-4.62, 1.48, 38.8], [-5.33, 2.98, 38.45], [-6.93, 3.63, 38.17], [-4.74, 4.59, 38.17], [-3.41, -1.11, 37.9], [-4.15, 0.38, 37.53], [-5.73, 3.86, 36.93], [-6.74, 1.29, 36.83], [-5.3, -1.87, 35.87], [-4.3, 0.7, 35.84], [-5.59, 3.55, 35.24], [-4.88, 2.06, 34.85], [-3.27, 1.43, 34.66], [-5.44, 0.43, 34.48], [-3.83, -0.16, 34.37], [-6.09, 4.69, 34.12], [-4.36, 1.17, 33.36], [-7.12, 2.05, 33.32], [-1.96, 0.58, 46.52], [-17.04, -0.25, 46.53], [-15.68, -3.23, 45.74], [-16.38, -1.73, 45.71], [-3.26, 5.23, 45.35], [-15.78, -0.15, 45.34], [-14.43, -5.84, 44.95], [-15.14, -4.34, 44.65], [-16.77, -0.86, 44.05], [-3.1, 2.94, 44.03], [-1.59, -0.3, 43.05], [-15.28, -4.05, 42.96], [-16.6, -1.2, 42.37], [-15.89, -2.69, 42.0], [-14.29, -3.33, 41.73], [-1.79, 2.05, 41.73], [-14.88, -4.94, 41.46], [-17.11, -0.1, 41.1], [-15.49, -3.57, 40.48], [-3.46, 3.74, 40.43], [-1.99, 0.58, 39.47], [-16.96, -0.4, 39.42], [-15.64, -3.27, 38.8], [-16.35, -1.77, 38.46], [-3.25, 5.22, 38.17], [-15.76, -0.17, 38.17], [-14.42, -5.86, 37.91], [-15.12, -4.36, 37.53], [-16.74, -0.88, 36.94], [-3.07, 2.87, 36.91], [-1.59, -0.24, 35.92], [-15.27, -4.01, 35.85], [-16.58, -1.16, 35.24], [-15.89, -2.66, 34.93], [-14.3, -3.32, 34.54], [-1.8, 2.07, 34.66], [-14.92, -4.91, 34.29], [-17.09, -0.02, 34.18], [-15.57, -3.54, 33.43], [-3.5, 3.91, 33.41], [-12.98, -4.18, 46.52], [-13.36, 1.33, 46.53], [-12.0, -1.65, 45.74], [-12.7, -0.15, 45.71], [-14.28, 0.48, 45.35], [-12.11, 1.43, 45.34], [-10.76, -4.25, 44.95], [-11.47, -2.75, 44.65], [-13.09, 0.72, 44.05], [-14.12, -1.82, 44.03], [-12.61, -5.05, 43.05], [-11.61, -2.47, 42.96], [-12.93, 0.38, 42.37], [-12.22, -1.11, 42.0], [-10.62, -1.75, 41.73], [-12.8, -2.71, 41.73], [-11.21, -3.36, 41.46], [-13.44, 1.48, 41.1], [-11.81, -1.98, 40.48], [-14.48, -1.01, 40.43], [-13.01, -4.18, 39.47], [-13.29, 1.19, 39.42], [-11.97, -1.69, 38.8], [-12.68, -0.18, 38.45], [-14.27, 0.46, 38.18], [-12.09, 1.41, 38.17], [-10.75, -4.28, 37.91], [-11.5, -2.79, 37.56], [-13.08, 0.69, 36.94], [-14.08, -1.86, 36.87], [-12.65, -5.0, 35.91], [-11.66, -2.47, 35.89], [-12.93, 0.39, 35.26], [-12.23, -1.12, 34.92], [-10.62, -1.78, 34.7], [-12.81, -2.71, 34.54], [-11.21, -3.35, 34.43], [-13.43, 1.53, 34.12], [-11.7, -2.03, 33.41], [-14.49, -0.91, 33.34]], "relaxed_positions_A": [[-5.77, -0.43, 7.85], [-9.9, 1.02, 7.23], [-5.59, 2.36, 8.59], [-4.55, 4.72, 8.97], [-8.9, 0.43, 9.37], [-7.46, 2.31, 10.18], [-5.88, -2.05, 10.82], [-4.39, -0.17, 11.39], [-5.88, 1.77, 12.1], [-4.35, 3.7, 12.75], [-2.94, -0.72, 13.4], [-7.35, 1.24, 14.11], [-8.82, 3.13, 14.71], [-4.47, -1.28, 15.36], [-5.88, 0.65, 16.01], [-10.28, 2.54, 16.61], [-5.88, 4.5, 17.31], [-7.29, 0.09, 17.96], [-8.82, 2.01, 18.61], [-7.35, 3.96, 19.32], [-5.88, -0.48, 19.91], [-10.34, 1.45, 20.56], [-5.88, 3.37, 21.21], [-4.41, 5.27, 21.81], [-8.82, 0.89, 22.52], [-7.29, 2.81, 23.17], [-5.88, -1.6, 23.82], [-10.28, 0.35, 24.52], [-5.88, 2.25, 25.12], [-4.47, 4.17, 25.77], [-2.94, -0.24, 26.42], [-7.32, 1.62, 27.01], [-8.93, 3.43, 27.77], [-4.25, -1.06, 28.39], [-6.01, 0.69, 29.01], [-7.65, -2.39, 29.76], [-5.34, 4.51, 29.82], [-7.77, 1.7, 30.62], [-9.66, 3.07, 31.77], [-6.02, 4.12, 32.26], [-2.83, 5.9, 7.85], [-4.02, 1.02, 7.23], [-14.4, -3.98, 8.59], [-13.36, -1.62, 8.97], [-3.02, 0.43, 9.37], [-1.59, 2.31, 10.18], [-2.94, 4.29, 10.82], [-16.14, -0.17, 11.39], [-14.69, -4.56, 12.1], [-13.16, -2.64, 12.75], [-14.69, -0.72, 13.4], [-1.47, 1.24, 14.11], [-2.94, 3.13, 14.71], [-16.22, -1.28, 15.36], [-14.69, -5.69, 16.01], [-4.41, 2.54, 16.61], [-14.69, -1.84, 17.31], [-1.41, 0.09, 17.96], [-2.94, 2.01, 18.61], [-16.16, -2.37, 19.32], [-2.94, 5.86, 19.91], [-4.47, 1.45, 20.56], [-14.69, -2.96, 21.21], [-13.22, -1.07, 21.81], [-2.94, 0.89, 22.52], [-1.41, 2.81, 23.17], [-2.94, 4.74, 23.82], [-4.41, 0.35, 24.52], [-14.69, -4.09, 25.12], [-13.28, -2.16, 25.77], [-14.69, -0.24, 26.42], [-1.43, 1.59, 26.99], [-2.73, 3.72, 27.47], [-15.89, -0.97, 28.4], [-14.62, -5.4, 28.82], [-4.15, 2.48, 29.26], [-14.24, -1.54, 30.3], [-1.26, 0.09, 30.8], [-3.37, 1.33, 31.32], [-16.15, -2.99, 31.72], [-11.65, -0.43, 7.85], [-12.84, -5.32, 7.23], [-11.46, 2.36, 8.59], [-7.49, -1.62, 8.97], [-14.78, 0.43, 9.37], [-10.4, -4.02, 10.18], [-11.75, -2.05, 10.82], [-10.26, -0.17, 11.39], [-11.75, 1.77, 12.1], [-7.29, -2.64, 12.75], [-8.82, -0.72, 13.4], [-13.22, 1.24, 14.11], [-11.75, -3.2, 14.71], [-10.34, -1.28, 15.36], [-11.75, 0.65, 16.01], [-13.22, -3.79, 16.61], [-8.82, -1.84, 17.31], [-13.16, 0.09, 17.96], [-11.75, -4.33, 18.61], [-10.28, -2.37, 19.32], [-11.75, -0.48, 19.91], [-13.28, -4.89, 20.56], [-8.82, -2.96, 21.21], [-7.35, -1.07, 21.81], [-14.69, 0.89, 22.52], [-10.22, -3.53, 23.17], [-11.75, -1.6, 23.82], [-16.16, 0.35, 24.52], [-11.75, 2.25, 25.12], [-7.41, -2.16, 25.77], [-8.82, -0.24, 26.42], [-13.28, 1.77, 27.0], [-11.6, -2.39, 27.8], [-10.2, -0.44, 28.53], [-11.3, 1.78, 28.67], [-13.02, -3.63, 29.61], [-8.9, -0.59, 31.03], [-13.16, 1.33, 32.27], [-13.02, -5.35, 31.49], [-11.42, -1.51, 31.64], [-9.3, -2.59, 46.51], [-9.68, 2.92, 46.52], [-8.32, -0.06, 45.73], [-9.02, 1.44, 45.7], [-10.6, 2.07, 45.34], [-8.42, 3.02, 45.33], [-7.07, -2.66, 44.94], [-7.78, -1.17, 44.64], [-9.41, 2.31, 44.05], [-10.43, -0.23, 44.02], [-8.92, -3.46, 43.04], [-7.92, -0.88, 42.95], [-9.25, 1.97, 42.37], [-8.53, 0.48, 41.99], [-6.94, -0.16, 41.72], [-9.12, -1.12, 41.72], [-7.52, -1.77, 41.45], [-9.76, 3.07, 41.1], [-8.13, -0.39, 40.47], [-10.8, 0.58, 40.42], [-9.33, -2.59, 39.46], [-9.6, 2.77, 39.41], [-8.29, -0.1, 38.79], [-8.99, 1.4, 38.44], [-10.58, 2.05, 38.17], [-8.4, 3.0, 38.16], [-7.06, -2.69, 37.88], [-7.76, -1.19, 37.53], [-9.38, 2.26, 36.92], [-10.37, -0.3, 36.9], [-8.91, -3.45, 35.92], [-7.88, -0.91, 35.83], [-9.22, 1.92, 35.23], [-8.52, 0.42, 34.86], [-6.93, -0.24, 34.48], [-9.11, -1.18, 34.64], [-7.54, -1.83, 34.28], [-9.74, 3.02, 34.06], [-8.23, -0.5, 33.35], [-10.89, 0.54, 33.45], [-5.62, -1.01, 46.51], [-6.01, 4.5, 46.52], [-4.65, 1.52, 45.73], [-5.35, 3.02, 45.7], [-6.93, 3.65, 45.34], [-4.75, 4.6, 45.33], [-3.4, -1.08, 44.94], [-4.11, 0.42, 44.64], [-5.74, 3.89, 44.05], [-6.76, 1.36, 44.02], [-5.25, -1.88, 43.04], [-4.25, 0.7, 42.95], [-5.57, 3.55, 42.37], [-4.86, 2.07, 41.99], [-3.26, 1.42, 41.72], [-5.45, 0.47, 41.72], [-3.85, -0.18, 41.45], [-6.08, 4.65, 41.1], [-4.46, 1.19, 40.47], [-7.13, 2.16, 40.42], [-5.65, -1.0, 39.46], [-5.93, 4.36, 39.41], [-4.61, 1.49, 38.79], [-5.32, 2.99, 38.44], [-6.91, 3.64, 38.16], [-4.74, 4.6, 38.16], [-3.4, -1.1, 37.88], [-4.13, 0.39, 37.53], [-5.72, 3.86, 36.92], [-6.74, 1.29, 36.86], [-5.27, -1.87, 35.87], [-4.28, 0.7, 35.83], [-5.58, 3.54, 35.23], [-4.87, 2.05, 34.85], [-3.26, 1.43, 34.63], [-5.43, 0.42, 34.48], [-3.82, -0.17, 34.33], [-6.08, 4.67, 34.1], [-4.36, 1.17, 33.36], [-7.14, 2.05, 33.34], [-1.95, 0.58, 46.51], [-17.02, -0.25, 46.52], [-15.67, -3.23, 45.73], [-16.37, -1.73, 45.7], [-3.25, 5.24, 45.34], [-15.77, -0.15, 45.33], [-14.42, -5.83, 44.94], [-15.13, -4.34, 44.64], [-16.76, -0.86, 44.05], [-3.09, 2.94, 44.02], [-1.58, -0.29, 43.04], [-15.27, -4.05, 42.95], [-16.59, -1.2, 42.37], [-15.88, -2.69, 41.99], [-14.28, -3.33, 41.72], [-1.77, 2.05, 41.72], [-14.87, -4.94, 41.45], [-17.1, -0.1, 41.1], [-15.48, -3.56, 40.47], [-3.45, 3.75, 40.42], [-1.98, 0.58, 39.46], [-16.95, -0.39, 39.41], [-15.63, -3.27, 38.79], [-16.34, -1.76, 38.44], [-3.24, 5.22, 38.16], [-15.75, -0.16, 38.16], [-14.41, -5.85, 37.89], [-15.11, -4.35, 37.52], [-16.73, -0.87, 36.92], [-3.05, 2.88, 36.9], [-1.59, -0.24, 35.91], [-15.25, -4.01, 35.83], [-16.56, -1.16, 35.22], [-15.87, -2.66, 34.91], [-14.28, -3.31, 34.51], [-1.78, 2.08, 34.62], [-14.89, -4.9, 34.27], [-17.02, 0.02, 34.13], [-15.56, -3.54, 33.4], [-3.5, 3.9, 33.43], [-12.97, -4.17, 46.51], [-13.35, 1.34, 46.52], [-11.99, -1.65, 45.73], [-12.69, -0.15, 45.7], [-14.27, 0.48, 45.34], [-12.1, 1.44, 45.33], [-10.75, -4.25, 44.94], [-11.46, -2.75, 44.64], [-13.08, 0.73, 44.05], [-14.11, -1.81, 44.02], [-12.6, -5.04, 43.04], [-11.6, -2.46, 42.95], [-12.92, 0.39, 42.37], [-12.21, -1.1, 41.99], [-10.61, -1.75, 41.72], [-12.79, -2.7, 41.72], [-11.2, -3.35, 41.45], [-13.43, 1.49, 41.1], [-11.8, -1.98, 40.47], [-14.47, -1.0, 40.42], [-13.0, -4.17, 39.46], [-13.27, 1.19, 39.41], [-11.96, -1.68, 38.79], [-12.67, -0.18, 38.45], [-14.26, 0.47, 38.17], [-12.08, 1.42, 38.17], [-10.74, -4.27, 37.89], [-11.49, -2.78, 37.55], [-13.06, 0.69, 36.94], [-14.08, -1.86, 36.89], [-12.62, -4.98, 35.91], [-11.64, -2.46, 35.87], [-12.9, 0.39, 35.26], [-12.2, -1.11, 34.9], [-10.6, -1.78, 34.68], [-12.78, -2.71, 34.5], [-11.19, -3.35, 34.4], [-13.41, 1.52, 34.12], [-11.67, -2.01, 33.39], [-14.43, -0.9, 33.37]], "largest_force_eV_per_A": 0.038}, "notes_on_the_results": {"warnings": ["The Fermi level has reached r²SCAN's own conduction band, whose carriers hold it back, so the barriers are less sure. The edges are read just behind the relaxed atoms.", "The joined cell has rearranged, moving an atom of In in AgInS₂ by 2.0 Å, and another search could end elsewhere.", "The crystals have begun to react or mix, and the values include that. These atoms have lost at least half of their shortest bonds to their own crystal, and are bonded to the other: 2 S of AgInS₂ (from In to B)."]}, "run_times": ["structure search with the learned potential PET-MAD and D3 (280 atoms): 1,582 s on 16 vCPUs (AMD EPYC).", "r²SCAN+rVV10 potentials and edges of a bulk crystal in our DFT code (8 atoms): 7 s on 16 vCPUs (AMD EPYC).", "HSE06 band edges of a bulk crystal in our DFT code (8 atoms): 20 s on 16 vCPUs (AMD EPYC).", "r²SCAN+rVV10 relaxation of a slab in our DFT code, 5 runs (120 to 280 atoms): 73 to 1,080 s each on 16 vCPUs (AMD EPYC).", "r²SCAN+rVV10 single point of a slab in our DFT code, 2 runs (280 atoms): 370 to 412 s each on 60 vCPUs (AMD EPYC, Intel Xeon).", "r²SCAN+rVV10 single point of a slab in our DFT code, 3 runs (120 to 160 atoms): 140 to 223 s each on 16 vCPUs (AMD EPYC)."]}